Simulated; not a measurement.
{"series": "Adsorption of water and the alcohols, ROH, on hydroxylated wurtzite ZnO(10-10), with 3.0 terminal OH, 3.0 bridging OH and 3.0 H₂O per nm²", "what_changes": "the group R", "about": "These values are gathered from the members' own records, and the series may have further members that aren't given here. A pair of members is compared in the methods that have both. The methods disagree on it if two put it in opposite orders, each by more than any stated margin, and it's otherwise too close to tell if one is within that margin. Signs are counted likewise. A percentage is null where the mean size is within the margin. Agreement between methods doesn't show that they're right.", "quantities": [{"quantity": "adsorption energy, in eV", "methods_and_checks": ["Plane-wave PAW DFT, with one adsorbate in a periodic slab's cell. A learned potential proposed the poses, r²SCAN+rVV10 relaxed the best, and the other functionals took its lowest structure, which they relaxed again on metals and left as it was elsewhere, so another form may be lower in them. Each value is for the lowest structure found in which the adsorbate stays whole, counted from the clean slab and the free adsorbate, and is negative for binding. A member that reacted in every start, or in effect in its lowest structure, is missing. Reactions weren't searched for and no barrier was calculated, so a member with no remark on a lower product may be only metastable too. Members can also differ in their cell, as each one's coverage shows, and unlike surfaces in their slab's thickness and in how fully they're ended."], "members": [{"member": "H2O", "note": "0.7 per nm²; hydrogen-bonded; its class is unchecked against measurements", "r²SCAN+rVV10": -0.66, "rev-vdW-DF2": -0.58, "RPBE-D3": -0.52, "HSE06-D3": -0.62, "ωB97M-V": -0.54}, {"member": "MeOH", "note": "0.7 per nm²; hydrogen-bonded; its class is unchecked against measurements", "r²SCAN+rVV10": -0.72, "rev-vdW-DF2": -0.65, "RPBE-D3": -0.59, "HSE06-D3": -0.69, "ωB97M-V": -0.63}, {"member": "EtOH", "note": "0.7 per nm²; hydrogen-bonded; its class is unchecked against measurements", "r²SCAN+rVV10": -0.82, "rev-vdW-DF2": -0.71, "RPBE-D3": -0.68, "HSE06-D3": -0.77, "ωB97M-V": -0.74}, {"member": "iPrOH", "note": "0.7 per nm²; hydrogen-bonded; its class is unchecked against measurements", "r²SCAN+rVV10": -0.86, "rev-vdW-DF2": -0.74, "RPBE-D3": -0.71, "HSE06-D3": -0.81, "ωB97M-V": -0.79}], "agreement": {"margin": 0.05, "all methods": {"on_each_member's_sign": {"agree": 4, "disagree": 0}, "on_each_pair's_order": {"agree": 5, "disagree": 0, "too_close_to_tell": 1}}, "rev-vdW-DF2 against r²SCAN+rVV10": {"on_each_member's_sign": {"agree": 4, "disagree": 0}, "on_each_pair's_order": {"agree": 5, "disagree": 0, "too_close_to_tell": 1}, "mean_difference": 0.095, "mean_absolute_difference_as_percent_of_the_mean_size": 12.4, "mean_absolute_difference_in_changes_between_members_as_percent_of_their_mean_size": 25.7}, "RPBE-D3 against r²SCAN+rVV10": {"on_each_member's_sign": {"agree": 4, "disagree": 0}, "on_each_pair's_order": {"agree": 5, "disagree": 0, "too_close_to_tell": 1}, "mean_difference": 0.14, "mean_absolute_difference_as_percent_of_the_mean_size": 18.3, "mean_absolute_difference_in_changes_between_members_as_percent_of_their_mean_size": 8.6}, "HSE06-D3 against r²SCAN+rVV10": {"on_each_member's_sign": {"agree": 4, "disagree": 0}, "on_each_pair's_order": {"agree": 5, "disagree": 0, "too_close_to_tell": 1}, "mean_difference": 0.0425, "mean_absolute_difference_as_percent_of_the_mean_size": 5.6, "mean_absolute_difference_in_changes_between_members_as_percent_of_their_mean_size": 10.0}, "ωB97M-V against r²SCAN+rVV10": {"on_each_member's_sign": {"agree": 4, "disagree": 0}, "on_each_pair's_order": {"agree": 5, "disagree": 0, "too_close_to_tell": 1}, "mean_difference": 0.09, "mean_absolute_difference_as_percent_of_the_mean_size": 11.8, "mean_absolute_difference_in_changes_between_members_as_percent_of_their_mean_size": 22.9}}}]}